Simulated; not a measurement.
{"formula": "BaTi12Se16", "space_group": "P-1", "property": "band gap", "method": {"name": "HSE06, without phonons or spin–orbit coupling", "program": "dft", "known_error": "In our tests on 44 magnetic insulators of 3d metals, HSE06 missed the measured gap, mostly an edge of absorption, by 0.7 eV on average, and was usually too wide."}, "notes": ["HSE06 can hold up moments and open a false gap in a compound that is really a metal, as many with one d electron or a mixed valence are.", "The remaining notes are on the crystal's structure and ground state.", "Without a U, r²SCAN can turn an insulating sulfide or selenide with moments into a metal, as r²SCAN did GaV₄S₈ in our tests, though most such metals had no gap in HSE06 either.", "r²SCAN can give a metal moments that are too large, or that the real one lacks, and can choose the wrong order."], "caution": "The crystal's structure or ground state is in some doubt; see the notes after the results.", "values": {"band_gap_eV": 0.54, "gap_type": null, "least_direct_gap_eV": null, "sizes_of_the_largest_moments_within_atomic_spheres_μB": {"Ti": 1.06}}, "structure": {"cell": {"a": 7.262, "b": 9.893, "c": 10.498, "alpha": 117.83, "beta": 110.27, "gamma": 90}, "sites": [["Ba", "1a", 0, 0, 0], ["Ti", "2i", 0.1177, 0.3627, 0.4924], ["Ti", "2i", 0.1902, 0.4901, 0.1287], ["Ti", "2i", 0.1966, 0.1283, 0.6378], ["Ti", "2i", 0.3093, 0.8736, 0.3652], ["Ti", "2i", 0.3121, 0.5101, 0.871], ["Ti", "2i", 0.3753, 0.6401, 0.5087], ["Se", "2i", 0.0409, 0.668, 0.3321], ["Se", "2i", 0.0474, 0.0486, 0.3483], ["Se", "2i", 0.1506, 0.6997, 0.0484], ["Se", "2i", 0.2247, 0.651, 0.6998], ["Se", "2i", 0.2771, 0.3509, 0.3028], ["Se", "2i", 0.351, 0.3003, 0.9521], ["Se", "2i", 0.4525, 0.9524, 0.6547], ["Se", "2i", 0.4583, 0.3329, 0.6659]], "relaxed_in": "r²SCAN", "starting_structure": "a guess, made by putting other elements into another crystal's structure, and relaxing or resizing it with learned potentials"}, "ground_state": {"method": "r²SCAN", "program": "dft", "energy_above_hull_meV_per_atom": 0, "band_gap_eV": 0.0, "magnetic_order": "antiferromagnetic", "kind_of_order_is_decided_in_this_method": false}, "notes_on_the_results": {"notes": ["Whether the gap is direct is left open, since the calculated cell, of 58 atoms, is nearly 4 copies of a smaller one, whose bands it folds together.", "HSE06 was started in more than one way, since it can stay in whichever state of an open shell it begins with.", "The run that is given began from a filling of the orbitals that a search in PBEsol+U had found, with a U on the d or f orbitals in its semilocal first stage alone.", "It ends 0.8 meV per atom below the state that HSE06 reaches from r²SCAN's moments alone, on the same structure.", "Its moments differ in size from r²SCAN's: 1.06 μB on one Ti, against 0.35.", "Its run allowed the orbitals less symmetry than the structure, which wasn't relaxed in that state.", "If they have broken that symmetry, a distortion would probably widen the gap, and an edge may lie at only some of the k-points that the structure makes equivalent.", "Another state of the electrons lies only 0.8 meV per atom above this one in HSE06, and has a gap of about 0.6 eV, so the result hangs on a very small difference in energy.", "The structure was relaxed as a metal's, since r²SCAN leaves it no gap.", "The remaining notes are on the crystal's structure and ground state.", "The magnetic order is undecided, since the lowest states are too close to rank with confidence."]}, "run_times": {"this_property": ["HSE06 single point with band energies, 2 runs (58 atoms, 6 k-points, bands at 3 k-points, spin-polarised): 7.3 to 17 min each on 32 vCPUs (Intel Xeon).", "PBEsol+U single point, 3 runs (58 atoms, 4 k-points, spin-polarised): 12 s to 2.0 min each on 16 vCPUs, summing to 3.1 min.", "PBEsol+U search for the lowest filling of the orbitals (58 atoms, 4 k-points, spin-polarised, light settings): 53 min on 16 vCPUs (Intel Xeon).", "PBEsol+U single point, 5 runs (58 atoms, 4 k-points, spin-polarised): 51 s to 6.0 min each on 16 vCPUs, summing to 13 min.", "Together these used 32 vCPU-hours."]}}